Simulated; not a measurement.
{"formula": "FrFeSe2", "space_group": "C2/c", "property": "relaxed structure and formation energy", "method": {"name": "r²SCAN+rVV10", "program": "dft", "known_error": "On compounds with a large volume per atom in our tests, it missed measured formation enthalpies by 0.06 eV per atom and volumes by 1.7% on average."}, "notes": ["DFT took every step of the relaxation. No distortion of lower symmetry was looked for, except any that an order of spins or orbitals brings, so the crystal may be unstable against one.", "The values with spin–orbit coupling rest on a further run, with no atom moved and the spins started along c. All the others leave it out.", "The hull is built from a list of measured and predicted phases of these elements, in the same method. Most of those were relaxed by a learned potential and then loosely by DFT, which in a few left the potential's cell as it was.", "Nearly all the compounds of Fr from which the hull is built are copies of like elements' compounds, so a missing competing phase is likelier than usual.", "Francium has no stable isotope, so this crystal is radioactive.", "Without a U, the gap in r²SCAN+rVV10 of a compound with moments on an open d shell can be several times too narrow.", "r²SCAN+rVV10 can choose the wrong magnetic order, or give one to a crystal that really has none."], "structure": {"cell": {"a": 7.778, "b": 12.704, "c": 5.764, "beta": 111.57}, "sites": [["Fr", "4e", 0, 0.144, 0.25], ["Fe", "4e", 0, 0.5011, 0.25], ["Se", "8f", 0.1833, 0.3959, 0.0924]], "relaxed_in": "r²SCAN+rVV10", "before_relaxation": {"source": "a guess, made by putting other elements into another crystal's structure, with its cell estimated from like compounds, by learned potentials and a fit to DFT's volumes", "space_group": "C2/c", "cell": {"a": 7.984, "b": 12.92, "c": 5.712, "beta": 110.73}, "sites": [["Fr", "4e", 0, 0.1482, 0.25], ["Fe", "4e", 0, 0.5002, 0.25], ["Se", "8f", 0.1822, 0.3988, 0.0895]]}}, "values": {"formation_energy_eV_per_atom": -0.942, "energy_above_hull_meV_per_atom": 0, "band_gap_eV": 1.17, "gap_is_direct": false, "least_direct_gap_eV": 1.42, "density_g_per_cm3": 5.48, "volume_Å3_per_atom": 33.11, "magnetic_order": "antiferromagnetic", "kind_of_order_is_decided_in_this_method": true, "net_moment_μB_per_formula_unit": 0.0, "formation_energy_with_spin_orbit_eV_per_atom": -0.943, "band_gap_with_spin_orbit_eV": 1.15, "dimensions_of_bonding": 3, "is_polar": false, "nearest_neighbours_Å": {"Fe–Se": 2.36, "Fr–Se": 3.71}, "neighbours": {"Fr": "8 Se at 3.71 to 3.90 Å", "Fe": "4 Se (2 at 2.36 and 2 at 2.37 Å) and 2 Fe at 2.88 Å [FeSe₄ tetrahedron, angles 105 to 113°]", "Se": "2 Fe at 2.36 and 2.37 Å (75° apart) and 4 Fr at 3.71 to 3.90 Å"}, "lowest_mixture_of_other_formulas": [{"formula": "FrFe2Se3", "space_group": "Cmcm", "share_of_atoms": 0.667, "formation_energy_eV_per_atom": -0.799, "structure_is_by_analogy": true}, {"formula": "Fr3FeSe3", "space_group": "Cmce", "share_of_atoms": 0.194, "formation_energy_eV_per_atom": -1.108, "structure_is_by_analogy": true}, {"formula": "Fr2Se3", "space_group": "Cmc2_1", "share_of_atoms": 0.139, "formation_energy_eV_per_atom": -0.955, "structure_is_by_analogy": true}], "energy_above_that_mixture_meV_per_atom": -60}, "notes_on_the_results": {"notes": ["Through its 4 Se, Fe shares edges with 2 Fe. That count leaves out Fr.", "The formation energy is relative to bcc Fr (a calculated form, as the solid has never been made), ferromagnetic bcc Fe and trigonal Se.", "Another structure of this formula, one built by analogy with a form of CsFeS₂, in space group Immm, lies 2 meV per atom below the crystal, which counts as a tie, and has nearly the same volume.", "The relaxed crystal is itself among the listed phases, one built by analogy with a form of RbFeSe₂.", "The band gap is indirect, from the zone-boundary point k = (0, 0, 0.5) to the zone-boundary point k = (0, 1, 0). The least direct gap lies at the zone-boundary point k = (0, 0, 0.5). Here k is in the reciprocal axes of the conventional cell."]}, "run_times": {"relaxation_and_ground_state": ["r²SCAN+rVV10 single point, 7 runs (8 atoms): from 39 s (80 k-points, light settings) to 2.3 min (80 k-points, spin-polarised, light settings) on 4 vCPUs (Intel Xeon), summing to 8.5 min.", "r²SCAN+rVV10 single point, 22 runs (spin-polarised): from 14 s (16 atoms, 40 k-points, light settings) to 2.1 min (8 atoms, 192 k-points, light settings) on 16 vCPUs, summing to 17 min.", "r²SCAN+rVV10 relaxation, 3 runs (8 atoms, spin-polarised): from 95 s (80 k-points, 2 steps) to 3.0 min (150 k-points, 8 steps) on 16 vCPUs, summing to 7.2 min.", "r²SCAN+rVV10 single point with band energies, 2 runs (8 atoms, 150 k-points, spin-polarised): 80 s (bands at 10 k-points) and 1.7 min (bands at 65 k-points) on 16 vCPUs (Intel Xeon).", "r²SCAN+rVV10 single point with band energies (8 atoms, 24 k-points, bands at 11 k-points, spin-polarised): 1.7 min on 4 vCPUs (Intel Xeon).", "r²SCAN+rVV10+SOC single point with band energies (8 atoms, 24 k-points, bands at 11 k-points): 45 s on 16 vCPUs (AMD EPYC).", "Together these used 8.2 vCPU-hours."]}}